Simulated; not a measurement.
{"formula": "Ba2Au5Zn5", "space_group": "Amm2", "property": "Bader charges", "method": {"name": "r²SCAN, with Bader's analysis of the density", "program": "our DFT code", "known_error": "In our tests on over 100 crystals, our DFT code's and VASP's mean charges of an element differed by 0.01 e in the median, and by about 0.3 e at most, in perchlorates, where our DFT code's match a calculation with all the electrons."}, "notes": ["Sites are numbered by element in the order of the structure's list, and are given only where an element's atoms differ by 0.05 e or more.", "A Bader charge is not an oxidation state: in a salt it's usually smaller, and in an alloy it also counts how the atoms share the space.", "Our own script averages the atoms' charges, and gives any maximum of the density on a bond between two like atoms of a non-metal or metalloid to those atoms.", "Electrons between the atoms, as in an electride, count as an atom's unless the density has a maximum there.", "The values leave out spin–orbit coupling."], "structure": {"cell": {"a": 5.454, "b": 10.854, "c": 8.568}, "sites": [["Ba", "2a", 0, 0, 0], ["Ba", "2b", 0.5, 0, 0.3396], ["Au", "2a", 0, 0, 0.608], ["Au", "4d", 0, 0.1869, 0.3791], ["Au", "4e", 0.5, 0.1811, 0.9438], ["Zn", "2b", 0.5, 0, 0.7418], ["Zn", "8f", 0.2526, 0.2052, 0.6624]], "relaxed_in": "r²SCAN", "starting_structure": "a guess, made by putting other elements into another crystal's structure, and relaxing or resizing it with learned potentials"}, "values": {"mean_charges_e": {"Ba": 1.33, "Au": -0.84, "Zn": 0.3}, "charges_of_unlike_sites_e": {"Au1": -0.81, "Au2": -0.8, "Au3": -0.9, "Zn1": 0.15, "Zn2": 0.34}, "mean_basin_volumes_Å3": {"Ba": 26.4, "Au": 25.7, "Zn": 14.4}}, "ground_state": {"method": "r²SCAN", "program": "our DFT code", "energy_above_hull_meV_per_atom": 0, "magnetic_order": "none"}, "run_times": {"this_property": ["Our DFT code, r²SCAN single point with Bader charges (12 atoms, 360 k-points): 26 s on 16 vCPUs (AMD EPYC)."]}}